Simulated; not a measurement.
{"material": "Pn-3m SiC₂N₄(110) on Pm-3m RbHgF₃(110)", "family": "junctions of semiconductors and insulators", "design": {"substrate": "RbHgF3", "film": "SiC2N4", "fit": 1}, "method": "One abrupt interface between two stoichiometric slabs in vacuum, at 0 K, with the film strained to the substrate. Indices are on the axes of each space group's standard setting. Each crystal was relaxed beforehand in r²SCAN+rVV10 in VASP. The learned potential PET-MAD ranked its faces and endings, and with D3 chose the arrangement, and but for magnetic metals and some other magnets set the film's thinning and inner displacements and each slab's far face, which DFT holds as they are. r²SCAN+rVV10 in our DFT code (PAW, 480 eV, dipole correction) relaxed up to 6 Å on each side of the interface, and the same atoms of each slab alone, for up to three pairs of endings. The values are those of the pair with the highest work of separation less the cost of its two cuts, which is the potential's less what the bare slabs gain in DFT. That pair's bare film is then compared, by its shape, with a table, made once beforehand, of the substrates that this library's calculations relaxed for the same cut of its face. Here the most like of them lies clearly above the lowest in a cell that tiles this one, of those with no more paired anions. So the film is also started from that lowest slab, strained to fit, and relaxed and run in the same way as the search's. It ends 0.86 J/m² lower, so the work of separation, the film's bare levels and the dipole are that film's. The field that carries the film's band edges to the interface in the joined cell is still fitted with the search's own film. Band edges are those of the unstrained bulk crystals in HSE06, plus any spin–orbit shift, lined up by the atoms' potentials in each slab's middle, and followed to the interface along any field there. The spin–orbit shifts of RbHgF₃ are from r²SCAN in VASP.", "check_against_measurements": {"summary": "The valence offsets were compared with published measurements on 103 pairs, whatever face was measured, and the conduction offsets on 40, many of them derived from measured gaps. They were 0.91 and 0.93 eV off (root mean square). Half of the valence offsets were within 0.38 eV, but 19 missed by over 1 eV, and the worst by 3.9 eV. Sorted afterwards, those with a face that is said to be made neutral by a partly filled plane, or with a warning of a field, did no better than predicting no change, and those with a gap of over 6 eV were about 1.2 eV off. The work and the dipole are unchecked. About a fifth of the library was added after this comparison: most of its magnets, ordered alloys and semimetals, every crystal of over 24 atoms, and those with Pr, Nd or a noble gas.", "properties": {"valence offset": {"bar": "missed, with a mean error in a change of 0.92 eV, against a bar of 0.35 and 1.76 for predicting no change", "least_change_taken_as_resolved": "0.95 eV"}, "conduction offset": {"bar": "missed, with a mean error in a change of 0.70 eV, against a bar of 0.35 and 1.42 for predicting no change", "least_change_taken_as_resolved": "0.95 eV"}}}, "warnings": ["Nothing tests how far the two crystals would react in time, or whether this interface could be grown. Other faces, endings or oxygen contents can give very different values."], "caution": "Some of these results are doubtful; see the notes after them.", "substrate": {"formula": "RbHgF3", "space_group": "Pm-3m", "lattice_lengths_A": [4.53, 4.53, 4.53], "face": "(110)", "cells_in_the_ending": 1, "outer_planes_before_relaxing": "F, RbHgF at 1.6 Å (the cut goes through a plane of F₂, and leaves it partly filled, with F)", "on_the_relaxed_bare_face": "each element's outermost atom lies at a depth of 0.0 Å for F, 1.2 Å for Hg and 1.2 Å for Rb", "hse06_gap_eV": 2.22, "r2scan_rvv10_gap_without_spin_orbit_coupling_eV": 1.08, "spin_orbit_coupling_included": true, "bare_ionisation_energy_eV": 7.3, "bare_electron_affinity_eV": 5.08}, "film": {"formula": "SiC2N4", "space_group": "Pn-3m", "lattice_lengths_A": [6.639, 6.639, 6.639], "face": "(110)", "cells_in_the_ending": 1, "outer_planes_before_relaxing": "N, C at 1.0 Å, N at 2.0 Å (the cut goes through a plane of N₂, and leaves it partly filled, with N)", "on_the_relaxed_bare_face": "each element's outermost atom lies at a depth of 0.0 Å for N, 0.0 Å for C and 0.8 Å for Si", "note": "The lattice lengths are the unstrained crystal's, and the bare levels the strained film's.", "hse06_gap_eV": 5.56, "r2scan_rvv10_gap_without_spin_orbit_coupling_eV": 4.79, "spin_orbit_coupling_included": false, "bare_ionisation_energy_eV": 7.22, "bare_electron_affinity_eV": 1.66}, "fit": "1 cell of SiC₂N₄(110) on 2 of RbHgF₃(110), with [001] along [1-10], in 58.0 Å² and 126 atoms; the film is strained by −3.5% and −3.5% in the plane and +4.9% along its normal", "values": {"valence_offset_eV": null, "conduction_offset_eV": null, "work_of_separation_J_per_m2": null, "shortest_distance_across_A": 1.6, "interface_dipole_eV": null, "alignment": null}, "standard_errors": {"valence_offset_eV": null, "conduction_offset_eV": null, "interface_dipole_eV": null}, "definitions": {"valence_offset_eV": "The film's valence edge less the substrate's.", "conduction_offset_eV": "The film's conduction edge less the substrate's.", "work_of_separation_J_per_m2": "The energy to part the interface into two relaxed slabs, with the film still strained.", "shortest_distance_across_A": "The shortest distance between an atom of the substrate and one of the film.", "interface_dipole_eV": "How far joining raises the film's levels against the substrate's, from where a common vacuum level puts them.", "standard_errors": "Rough allowances for tied endings, a field in a slab, charge in r²SCAN's bands or a semimetal's gap on the k-mesh. They aren't statistical, and leave out the method's own error."}, "search": ["RbHgF₃ ends, before relaxing and in one cell of its face, in F, RbHgF at 1.6 Å (the cut goes through a plane of F₂, and leaves it partly filled, with F)", "SiC₂N₄ ends, before relaxing and in one cell of its face, in N, C at 1.0 Å, N at 2.0 Å (the cut goes through a plane of N₂, and leaves it partly filled, with N)"], "other_endings": [], "bonding": "shortest distance across 1.60 Å (Si–F, the film's atom first); contacts within 1.17 times their covalent radii and 0.7 Å of both atoms' shortest: Si–F 1.7 per nm² at 1.60 Å, N–Hg 1.7 per nm² at 2.11 Å", "structure": {"cell_A": [[0.0, 6.406, 0.0], [-9.059, 0.0, 0.0], [0.0, 0.0, 56.0]], "symbols": "F Rb Hg F F F Rb Hg F F F Rb Hg F F F Rb Hg F F F Rb Hg F F F Rb Hg F F F Rb Hg F F F Rb Hg F F F Rb Hg F F F Rb Hg F F F Rb Hg F F F Rb Hg F F F Rb Hg F F F Rb Hg F F N C N Si Si C C N N N N N N C C N N Si Si C C N N N N N N C C N N Si Si C C N N N N N N C C N N Si Si C C N N N N N C N", "substrate_atoms": 70, "positions_from_the_learned_potential_A": [[-2.27, 4.7, 7.08], [-4.53, 5.85, 8.34], [-2.26, 2.96, 8.21], [-4.53, 2.86, 8.72], [-2.26, 1.02, 9.11], [-2.28, 4.53, 10.08], [-4.54, 3.27, 11.51], [-2.26, 0.03, 11.26], [-4.53, 0.18, 11.38], [-2.26, 4.8, 12.91], [-2.26, 1.6, 12.91], [-4.53, 0.0, 14.51], [-2.26, 3.2, 14.51], [-4.53, 3.2, 14.51], [-2.26, 1.6, 16.11], [-2.26, 4.8, 16.11], [-4.53, 3.2, 17.71], [-2.26, 0.0, 17.71], [-4.53, 0.0, 17.71], [-2.26, 4.8, 19.31], [-2.26, 1.6, 19.31], [-4.53, 0.0, 20.91], [-2.26, 3.2, 20.91], [-4.53, 3.2, 20.91], [-2.26, 1.6, 22.51], [-2.26, 4.8, 22.51], [-4.46, 3.19, 24.0], [-2.27, 6.37, 24.12], [-4.55, 6.08, 24.17], [-2.02, 4.5, 25.53], [-2.45, 1.59, 25.58], [-4.3, 0.08, 27.17], [-2.22, 3.33, 27.33], [-4.84, 3.69, 27.01], [-2.11, 5.3, 28.31], [-6.8, 4.7, 7.08], [-9.06, 5.85, 8.34], [-6.79, 2.96, 8.21], [-9.06, 2.86, 8.72], [-6.79, 1.02, 9.11], [-6.81, 4.53, 10.08], [-0.01, 3.27, 11.51], [-6.79, 0.03, 11.26], [-9.06, 0.18, 11.38], [-6.79, 4.8, 12.91], [-6.79, 1.6, 12.91], [0.0, 0.0, 14.51], [-6.79, 3.2, 14.51], [0.0, 3.2, 14.51], [-6.79, 1.6, 16.11], [-6.79, 4.8, 16.11], [0.0, 3.2, 17.71], [-6.79, 0.0, 17.71], [0.0, 0.0, 17.71], [-6.79, 4.8, 19.31], [-6.79, 1.6, 19.31], [0.0, 0.0, 20.91], [-6.79, 3.2, 20.91], [0.0, 3.2, 20.91], [-6.79, 1.6, 22.51], [-6.79, 4.8, 22.51], [-0.06, 3.18, 23.87], [-6.82, 6.36, 24.18], [-0.01, 0.28, 24.01], [-7.49, 4.69, 25.63], [-6.61, 1.3, 25.99], [-0.11, 0.14, 27.06], [-6.79, 3.24, 27.35], [-8.69, 2.85, 27.89], [-6.8, 0.87, 29.43], [-6.93, 1.06, 48.92], [-7.34, 1.53, 47.91], [-7.81, 2.03, 46.85], [-7.8, 2.71, 45.4], [-3.2, 5.51, 44.29], [-5.26, 4.05, 45.07], [-0.77, 4.68, 44.79], [-4.06, 4.42, 45.15], [-6.35, 3.64, 45.02], [-1.56, 5.53, 44.31], [-9.03, 3.92, 45.18], [-4.0, 0.26, 43.41], [-8.02, 1.63, 44.12], [-3.49, 1.09, 42.63], [-7.73, 1.33, 43.0], [-3.09, 1.91, 41.87], [-7.43, 1.02, 41.88], [-3.04, 2.91, 40.53], [-7.54, 0.02, 40.53], [-0.76, 4.66, 40.57], [-5.28, 4.68, 40.49], [-8.87, 5.4, 40.6], [-1.7, 3.93, 40.52], [-6.15, 5.51, 40.45], [-4.42, 3.85, 40.51], [-7.55, 1.03, 39.19], [-3.08, 1.9, 39.18], [-7.59, 1.46, 38.07], [-3.01, 1.46, 38.07], [-7.62, 1.91, 36.95], [-2.9, 1.02, 36.95], [-7.57, 2.91, 35.6], [-3.01, 0.02, 35.6], [-5.29, 4.66, 35.65], [-0.75, 4.68, 35.56], [-4.34, 5.4, 35.68], [-6.23, 3.93, 35.6], [-1.62, 5.51, 35.52], [-8.95, 3.85, 35.59], [-3.21, 1.0, 34.23], [-7.51, 1.94, 34.21], [-2.76, 2.06, 33.85], [-7.07, 1.77, 33.1], [-2.34, 3.12, 33.47], [-6.64, 1.61, 31.98], [-1.88, 3.67, 31.92], [-6.41, 0.33, 30.9], [-8.44, 4.96, 31.64], [-3.92, 5.53, 31.12], [-7.4, 5.44, 31.27], [-0.37, 4.43, 32.08], [-4.8, 6.28, 30.75], [-3.02, 4.82, 31.43], [-1.79, 2.33, 30.93], [-2.13, 2.08, 29.77], [-2.45, 1.73, 28.66]], "relaxed_positions_A": [[-2.27, 4.7, 7.08], [-4.53, 5.85, 8.34], [-2.26, 2.96, 8.21], [-4.53, 2.86, 8.72], [-2.26, 1.02, 9.11], [-2.28, 4.53, 10.08], [-4.54, 3.27, 11.51], [-2.26, 0.03, 11.26], [-4.53, 0.18, 11.38], [-2.26, 4.8, 12.91], [-2.26, 1.6, 12.91], [-4.53, 0.0, 14.51], [-2.26, 3.2, 14.51], [-4.53, 3.2, 14.51], [-2.26, 1.6, 16.11], [-2.26, 4.8, 16.11], [-4.53, 3.2, 17.71], [-2.26, 0.0, 17.71], [-4.53, 0.0, 17.71], [-2.26, 4.8, 19.31], [-2.26, 1.6, 19.31], [-4.53, 0.0, 20.91], [-2.26, 3.2, 20.91], [-4.53, 3.2, 20.91], [-2.26, 1.6, 22.51], [-2.26, 4.8, 22.51], [-4.44, 3.18, 23.98], [-2.27, 6.37, 24.11], [-4.56, 6.11, 24.19], [-2.0, 4.5, 25.48], [-2.42, 1.58, 25.62], [-4.34, 0.1, 27.17], [-2.25, 3.35, 27.3], [-4.84, 3.68, 26.98], [-2.16, 5.33, 28.26], [-6.8, 4.7, 7.08], [-9.06, 5.85, 8.34], [-6.79, 2.96, 8.21], [-9.06, 2.86, 8.72], [-6.79, 1.02, 9.11], [-6.81, 4.53, 10.08], [-0.01, 3.27, 11.51], [-6.79, 0.03, 11.26], [-9.06, 0.18, 11.38], [-6.79, 4.8, 12.91], [-6.79, 1.6, 12.91], [0.0, 0.0, 14.51], [-6.79, 3.2, 14.51], [0.0, 3.2, 14.51], [-6.79, 1.6, 16.11], [-6.79, 4.8, 16.11], [0.0, 3.2, 17.71], [-6.79, 0.0, 17.71], [0.0, 0.0, 17.71], [-6.79, 4.8, 19.31], [-6.79, 1.6, 19.31], [0.0, 0.0, 20.91], [-6.79, 3.2, 20.91], [0.0, 3.2, 20.91], [-6.79, 1.6, 22.51], [-6.79, 4.8, 22.51], [-0.04, 3.18, 23.86], [-6.82, 6.37, 24.16], [-0.02, 0.31, 24.01], [-7.48, 4.74, 25.63], [-6.62, 1.35, 25.95], [-0.15, 0.16, 27.03], [-6.81, 3.26, 27.31], [-8.73, 2.9, 27.8], [-6.8, 0.88, 29.4], [-6.87, 1.05, 48.9], [-7.28, 1.51, 47.89], [-7.75, 2.01, 46.83], [-7.74, 2.69, 45.38], [-3.14, 5.5, 44.27], [-5.2, 4.04, 45.05], [-0.71, 4.66, 44.77], [-4.0, 4.41, 45.13], [-6.29, 3.63, 45.0], [-1.5, 5.51, 44.3], [-8.97, 3.91, 45.16], [-3.93, 0.25, 43.39], [-7.96, 1.62, 44.1], [-3.43, 1.07, 42.61], [-7.67, 1.31, 42.98], [-3.03, 1.89, 41.86], [-7.37, 1.01, 41.86], [-2.98, 2.89, 40.51], [-7.48, 0.01, 40.51], [-0.7, 4.65, 40.56], [-5.22, 4.66, 40.47], [-8.81, 5.38, 40.58], [-1.64, 3.91, 40.5], [-6.09, 5.5, 40.43], [-4.36, 3.83, 40.49], [-7.49, 1.01, 39.17], [-3.02, 1.88, 39.16], [-7.53, 1.45, 38.05], [-2.94, 1.44, 38.05], [-7.56, 1.89, 36.93], [-2.84, 1.01, 36.93], [-7.51, 2.89, 35.58], [-2.95, 0.01, 35.58], [-5.23, 4.65, 35.63], [-0.69, 4.66, 35.54], [-4.28, 5.38, 35.66], [-6.17, 3.91, 35.58], [-1.56, 5.5, 35.51], [-8.89, 3.83, 35.57], [-3.15, 1.01, 34.25], [-7.46, 1.92, 34.21], [-2.73, 2.08, 33.85], [-7.05, 1.68, 33.1], [-2.38, 3.16, 33.45], [-6.66, 1.45, 31.98], [-1.84, 3.72, 31.92], [-6.42, 0.25, 30.81], [-8.43, 4.93, 31.59], [-3.89, 5.53, 31.05], [-7.41, 5.33, 31.06], [-0.34, 4.48, 32.15], [-4.81, 6.22, 30.64], [-2.96, 4.88, 31.41], [-1.68, 2.39, 30.92], [-2.14, 2.15, 29.8], [-2.58, 1.83, 28.72]], "largest_force_eV_per_A": 0.038}, "notes_on_the_results": {"warnings": ["The slab of RbHgF₃ carries a field. The values are less sure for that.", "RbHgF₃'s bare levels, and so the dipole, are those of its partly filled plane, and may be far from a real surface's. So may the line-up, where the crystals hardly bond.", "The slab of SiC₂N₄ carries a field. The values are less sure for that.", "Alone, the slab of SiC₂N₄ has states deep in its gap, as a face that isn't fully reconstructed does. Its bare levels, the dipole and the work may therefore be far from a real surface's, and so may the line-up where the crystals hardly bond.", "The joined cell has rearranged, moving an atom of F in RbHgF₃ by 2.5 Å and an atom of N in SiC₂N₄ by 2.1 Å, and another search could end elsewhere.", "The crystals have begun to react or mix, and the values include that. These atoms have lost at least half of their shortest bonds to their own crystal, and are bonded to the other: 1 F of RbHgF₃ (from Hg to Si).", "Alone, the slab of SiC₂N₄ has rearranged, moving an atom of N by 3.5 Å. Its bare levels are that slab's, and the work is measured against it.", "In the joined cell, through much of the slab of SiC₂N₄, some distances between neighbours have changed by about 0.9 Å beyond any strain, so it may no longer have the structure that is named.", "The joined cell is the search's own, and wasn't started again from the lower bare film, so it may not be the lowest. A lower one would have a higher work, and could have another line-up and dipole.", "The comparison with measurements had each search's own bare slabs and joined cell, so it doesn't test a work that is found this way."], "why_null": "Values of work_of_separation_J_per_m2, valence_offset_eV, conduction_offset_eV, interface_dipole_eV and alignment that aren't known to be sound are left out."}, "run_times": ["structure search with the learned potential PET-MAD and D3 (126 atoms): 534 s on 16 vCPUs (AMD EPYC).", "r²SCAN+rVV10 potentials and edges of a bulk crystal in our DFT code, 2 runs (5 to 14 atoms): 4 to 5 s each on 16 vCPUs (AMD EPYC).", "HSE06 band edges of a bulk crystal in our DFT code, 2 runs (5 to 14 atoms): 5 to 7 s each on 16 vCPUs (AMD EPYC).", "r²SCAN+rVV10 relaxation of a slab in our DFT code, 3 runs (56 to 126 atoms): 90 to 234 s each on 16 vCPUs (AMD EPYC).", "r²SCAN+rVV10 single point of a slab in our DFT code, 3 runs (56 to 126 atoms): 53 to 142 s each on 16 vCPUs (AMD EPYC, Intel Xeon).", "r²SCAN+rVV10 relaxation of the film that starts from the table's slab in our DFT code (56 atoms): 236 s on 16 vCPUs (Intel Xeon).", "r²SCAN+rVV10 single point of the film that starts from the table's slab in our DFT code (56 atoms): 103 s on 16 vCPUs (Intel Xeon).", "HSE06 band edges of RbHgF₃, at listed points and over the zone, in our DFT code (5 atoms): 12 s on 16 vCPUs (Intel Xeon).", "HSE06 band edges of SiC₂N₄, at listed points and over the zone, in our DFT code (14 atoms): 13 s on 16 vCPUs (AMD EPYC)."]}